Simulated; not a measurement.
{"subject": "Segregation of S to the Σ9 (114)[1-10] symmetric tilt boundary of Ir (fcc)", "series": ["Guests at the Σ9 (114)[1-10] symmetric tilt boundary of Ir (fcc), in which the guest changes", "S at the grain boundaries of Ir (fcc), in which the boundary changes", "S at the Σ9 (114)[1-10] symmetric tilt boundary of fcc metals, in which the host changes"], "method": "Plane-wave PAW r²SCAN, at a cutoff of 570 eV, with no spin–orbit coupling, zero-point energy or entropy. The periodic cell has 200 sites and one guest for every 1.25 nm² of the boundary, 10.9 Å from its images. Its size is fixed, and its second boundary, whose atoms are held, is 11.6 Å away. The learned potential PET-MAD proposed forms at the boundary from 80 starts. r²SCAN relaxed 9 of those forms, mostly the likeliest to be lowest. The perfect crystal, in a cell of 108 sites, was searched likewise. The starts had the guest both on sites and in holes, and an atom that it replaces goes to the perfect crystal. A guest beside a vacancy wasn't tried, and a large one may lie lower there. Relaxations ran to 0.015 eV/Å, looser than the program's default, on 4 k-points with a Gaussian smearing of 0.25 eV. Each energy is a single point on 21 k-points, at a smearing of 0.15 eV, with a search for lower electronic states, extrapolated to no smearing. In those the program solves a few k-points and interpolates to the rest, which isn't its default, and the search's trials take a coarser mesh. The other cells' meshes are about as dense. The other methods are such single points on r²SCAN's lowest structures, scaled to their own volume of Ir: PBEsol (330 eV, lengths × 0.9959) and RPBE (330 eV, lengths × 1.011). Neighbours are an element's atoms up to 1.25 times as far as its nearest. A segregation energy is a form's energy less that of the guest's lowest form in the perfect crystal, so a negative one means that the boundary binds it. Whether the guest would dissolve or precipitate isn't tested.", "known_errors": "In our tests on 14 cases in metals, twice the area moved the lowest segregation energy by 0.04 eV on average (6% of the mean size, and at most 0.20 eV), and the change in the work of separation by 0.05 eV on average (5% of the mean size, and at most 0.39 eV). Harder searches on other potentials found a form over 0.05 eV lower, in the bulk or at the boundary, in none of 40 random cases, and on the faces in 1 of 40.", "lab_check": "This sort missed its lab check, of segregation energies in metals. Differences between guests' enthalpies in one metal were off by 0.43 eV, or 139% of their measured size. The median of three of our higher-energy boundaries stood for a polycrystal. Ours is the lowest site's energy at 0 K, while a measurement is made hot, and averages over many sites.", "clean_boundary": {"method": "r²SCAN", "crystal": "fcc", "sigma": 9, "disorientation_deg": 38.94, "energy_J_m2": 1.63, "excess_volume_A": 0.31, "work_of_separation_J_m2": 4.76, "roomiest_hole_radius_A": 2.07, "roomiest_hole_radius_in_the_bulk_A": 1.92, "repeat_in_coincidence_cells": 1, "found_by": "A search of 18,417 trials on interatomic potentials, ranked by the learned PET-MAD, varied the grains' slide, the boundary's number of atoms and its repeat, at the crystal's composition. r²SCAN relaxed the lowest candidates, and this is the lowest of those that ended soundly, or the simplest that ties with it. Another form lies within 3% of its energy."}, "in_the_perfect_crystal": [{"form": "in place of Ir", "r²SCAN": {"site_without_the_guest": {"neighbours": "12 Ir at a mean 2.72 Å", "Voronoi_volume_A3": 14.2}, "guest_off_that_site_A": 0.62, "guest_to_neighbours_A": {"Ir": [2.34, 2.34, 2.34, 2.35, 2.83, 2.83, 2.83, 2.83]}, "guest_Voronoi_volume_A3": 14.2, "largest_move_of_the_host_A": 0.05, "guest_Bader_charge_e": -0.19}}], "at_the_boundary": [{"form": "interstitial, 0.7 Å from the plane", "such_places_per_nm2": 3.19, "r²SCAN": {"nearest_site_of_the_clean_cell_A": 1.84, "guest_to_neighbours_A": {"Ir": [2.23, 2.23, 2.25, 2.25, 2.34, 2.39]}, "guest_Voronoi_volume_A3": 12.1, "largest_move_of_the_host_A": 0.6, "guest_Bader_charge_e": -0.28, "segregation_energy_eV": -1.72}}, {"form": "in place of Ir, 0.7 Å from the plane", "such_places_per_nm2": 3.19, "r²SCAN": {"site_without_the_guest": {"neighbours": "11 Ir at a mean 2.72 Å", "Voronoi_volume_A3": 15.0}, "guest_off_that_site_A": 0.64, "guest_to_neighbours_A": {"Ir": [2.26, 2.27, 2.38, 2.39]}, "guest_Voronoi_volume_A3": 15.1, "largest_move_of_the_host_A": 0.13, "guest_Bader_charge_e": -0.25, "segregation_energy_eV": -1.54}}, {"form": "in place of Ir, 0.8 Å from the plane", "such_places_per_nm2": 3.19, "r²SCAN": {"site_without_the_guest": {"neighbours": "10 Ir at a mean 2.71 Å", "Voronoi_volume_A3": 15.4}, "guest_off_that_site_A": 0.71, "guest_to_neighbours_A": {"Ir": [2.29, 2.29, 2.34, 2.34]}, "guest_Voronoi_volume_A3": 15.6, "largest_move_of_the_host_A": 0.2, "guest_Bader_charge_e": -0.23, "segregation_energy_eV": -1.45}}, {"form": "interstitial, on the plane", "such_places_per_nm2": 3.19, "r²SCAN": {"nearest_site_of_the_clean_cell_A": 1.69, "guest_to_neighbours_A": {"Ir": [2.14, 2.19, 2.19, 2.24, 2.3]}, "guest_Voronoi_volume_A3": 12.8, "largest_move_of_the_host_A": 0.47, "guest_Bader_charge_e": -0.23, "segregation_energy_eV": -1.41}}, {"form": "interstitial, 0.4 Å from the plane", "such_places_per_nm2": 3.19, "r²SCAN": {"nearest_site_of_the_clean_cell_A": 1.7, "guest_to_neighbours_A": {"Ir": [2.16, 2.17, 2.21, 2.21, 2.29]}, "guest_Voronoi_volume_A3": 12.8, "largest_move_of_the_host_A": 0.48, "guest_Bader_charge_e": -0.22, "segregation_energy_eV": -1.38}}, {"form": "in place of Ir, 1.2 Å from the plane", "such_places_per_nm2": 3.19, "r²SCAN": {"site_without_the_guest": {"neighbours": "11 Ir at a mean 2.68 Å", "Voronoi_volume_A3": 14.3}, "guest_off_that_site_A": 0.89, "guest_to_neighbours_A": {"Ir": [2.19, 2.25, 2.25]}, "guest_Voronoi_volume_A3": 15.3, "largest_move_of_the_host_A": 0.14, "guest_Bader_charge_e": -0.21, "segregation_energy_eV": -1.3}}, {"form": "in place of Ir, 2.3 Å from the plane (the roomiest site)", "such_places_per_nm2": 3.19, "r²SCAN": {"site_without_the_guest": {"neighbours": "11 Ir at a mean 2.76 Å", "Voronoi_volume_A3": 15.8}, "guest_off_that_site_A": 0.65, "guest_to_neighbours_A": {"Ir": [2.31, 2.33, 2.33, 2.65, 2.75]}, "guest_Voronoi_volume_A3": 16.1, "largest_move_of_the_host_A": 0.24, "guest_Bader_charge_e": -0.2, "segregation_energy_eV": -1.13}}, {"form": "in place of Ir, 3.0 Å from the plane (the tightest site)", "such_places_per_nm2": 3.19, "r²SCAN": {"site_without_the_guest": {"neighbours": "12 Ir at a mean 2.71 Å", "Voronoi_volume_A3": 14.1}, "guest_off_that_site_A": 0.98, "guest_to_neighbours_A": {"Ir": [2.26, 2.26, 2.35, 2.35, 2.41]}, "guest_Voronoi_volume_A3": 14.4, "largest_move_of_the_host_A": 0.32, "guest_Bader_charge_e": -0.29, "segregation_energy_eV": -0.71}}], "lowest_form": {"segregation_energy_eV": {"r²SCAN": -1.72, "PBEsol": -1.69, "RPBE": -1.49}, "agreement": "The methods agree on the sign. In r²SCAN, PBEsol and RPBE the boundary binds the guest. They span 0.23 eV, or 13% of the largest."}, "cohesion": {"method": "The cell is parted at the weakest cut that was found for the clean boundary (others may be as weak) by 13 Å of vacuum, with a dipole correction, and relaxed. The change in the work of separation is the guest's energy on the faces less that in its lowest form at the boundary (Rice and Wang's measure), so a positive one strengthens it and a negative one embrittles it. This is ideal brittle parting, with no plasticity, and it matters only as far as the guest gathers there. r²SCAN relaxed 4 of the potential's forms on the faces.", "lab_check": "This sort passed its lab check, of the sign of a guest's effect on cohesion in metals. Most of those measurements are loose, and the size of the change is unchecked.", "doubts": ["Some of these results are doubtful; see the notes after them."], "with_the_guest_in_its_lowest_form_on_or_just_under_either_face": {"form": "added, 0.8 Å beyond the outermost plane of a face", "r²SCAN": {"guest_to_neighbours_A": {"Ir": [2.28, 2.28, 2.33]}, "largest_move_of_the_host_A": 0.11, "guest_Bader_charge_e": -0.28, "change_in_work_function_eV": -0.03, "segregation_energy_eV": -5.21}, "change_in_work_of_separation_eV_per_guest": {"r²SCAN": -3.49, "PBEsol": -3.32, "RPBE": -3.36}, "at_this_coverage": {"r²SCAN": {"J_m2": -0.45, "percent_of_the_clean_work": -9.4}}, "agreement": "The methods agree on the sign. In r²SCAN, PBEsol and RPBE it lowers the work of separation of the boundary. They span 0.17 eV, or 5% of the largest."}, "with_the_guest_left_where_that_cut_finds_it": {"form": "added, 1.2 Å beyond the outermost plane of a face", "r²SCAN": {"guest_to_neighbours_A": {"Ir": [2.28, 2.28, 2.3]}, "largest_move_of_the_host_A": 0.15, "guest_Bader_charge_e": -0.29, "change_in_work_function_eV": 0.0, "segregation_energy_eV": -5.01}, "change_in_work_of_separation_eV_per_guest": {"r²SCAN": -3.29, "PBEsol": -3.2, "RPBE": -3.22}, "at_this_coverage": {"r²SCAN": {"J_m2": -0.42, "percent_of_the_clean_work": -8.8}}, "agreement": "The methods agree on the sign. In r²SCAN, PBEsol and RPBE it lowers the work of this parting, which isn't the easiest. They span 0.09 eV, or 3% of the largest."}, "notes_on_the_results": {"doubts": ["The parted cell's thin grains or its second boundary changed as it relaxed. "]}}, "structure": {"about": "The lowest form at the boundary, relaxed in r²SCAN, in Å, from the guest outwards. The boundary is normal to z.", "cell": [[10.875, 0.0, 0.0], [5.438, 11.535, 0.0], [0.0, 0.0, 23.283]], "atoms": "S 0.00 0.00 0.00; Ir 1.44 0.18 -1.69; Ir -1.44 0.18 -1.69; Ir 1.51 -0.27 1.65; Ir -1.51 -0.27 1.65; Ir 0.00 -2.34 0.11; Ir 0.00 2.08 1.18; Ir 1.38 2.78 -0.97; Ir -1.38 2.78 -0.97; Ir 2.74 -1.84 -0.20; Ir -2.74 -1.84 -0.20; Ir 2.74 2.16 1.20; Ir -2.74 2.16 1.19; Ir 0.00 2.01 -3.11; Ir 1.35 -2.46 -2.43; Ir -1.35 -2.46 -2.43; Ir 0.00 -2.59 2.71; Ir 0.00 -0.56 -3.87; Ir 1.36 1.83 3.41; Ir -1.37 1.83 3.41; Ir 4.10 -0.22 1.45; Ir -4.11 -0.22 1.46; Ir -4.08 0.10 -1.56; Ir 4.08 0.10 -1.56; Ir 1.36 -0.73 4.16; Ir -1.36 -0.73 4.16; Ir -2.73 -2.52 2.52; Ir 2.73 -2.53 2.53; Ir 2.74 2.00 -3.12; Ir -2.75 2.00 -3.12; Ir 0.00 -4.53 -1.23; Ir 2.74 -0.55 -3.87; Ir -2.74 -0.55 -3.87; Ir 0.00 4.86 0.22; Ir 1.35 -4.53 1.21; Ir -1.35 -4.53 1.21; Ir 4.08 2.74 -0.97; Ir -4.08 2.74 -0.97; Ir 1.36 4.30 2.38; Ir -1.36 4.30 2.38; Ir 0.00 4.60 -2.34; Ir 2.73 -4.40 -1.15; Ir -2.73 -4.40 -1.15; Ir 4.07 -2.48 -2.46; Ir -4.08 -2.48 -2.46; Ir 2.72 4.86 0.22; Ir -2.72 4.86 0.22; Ir 4.08 1.83 3.40; Ir -4.09 1.83 3.40; Ir 0.00 -3.07 -4.76; Ir 1.36 1.38 -5.37; Ir -1.36 1.38 -5.37; Ir 0.00 1.16 5.59; Ir -5.44 -1.80 -0.21; Ir 4.08 -0.72 4.08; Ir -4.09 -0.72 4.08; Ir 2.72 4.60 -2.34; Ir -2.73 4.60 -2.34; Ir 5.44 2.09 1.18; Ir 0.00 3.76 4.64; Ir 1.37 -3.29 4.91; Ir -1.37 -3.29 4.91; Ir 1.36 3.92 -4.53; Ir -1.36 3.92 -4.53; Ir -4.08 -4.57 1.24; Ir 1.35 -5.01 -3.50; Ir -1.36 -5.01 -3.50; Ir 2.71 -3.08 -4.76; Ir -2.72 -3.08 -4.76; Ir 0.00 -5.21 3.57; Ir 2.72 1.16 5.58; Ir -2.73 1.16 5.58; Ir 1.36 -1.14 -6.09; Ir -1.36 -1.14 -6.09; Ir 4.08 4.30 2.39; Ir -5.44 -2.50 2.47; Ir 0.00 -1.37 6.36; Ir 5.44 1.95 -3.09; Ir 2.72 3.76 4.64; Ir -2.72 3.76 4.64; Ir -5.44 -0.57 -3.85; Ir 2.72 -5.19 3.55; Ir -2.72 -5.19 3.55; Ir 4.08 1.37 -5.37; Ir -4.08 1.37 -5.37; Ir 2.72 -1.37 6.33; Ir -2.73 -1.37 6.33; Ir -5.44 -4.39 -1.13; Ir -4.08 -3.28 4.87; Ir 4.08 3.91 -4.53; Ir 5.44 4.82 0.22; Ir -4.08 -5.00 -3.49; Ir 4.09 -1.15 -6.11; Ir -4.09 -1.15 -6.11; Ir 5.44 4.57 -2.35; Ir 0.00 3.28 -6.80; Ir 0.00 0.73 -7.59; Ir 1.36 3.09 6.90; Ir -1.36 3.09 6.89; Ir -5.44 -3.08 -4.77; Ir 5.43 1.15 5.59; Ir 1.36 0.56 7.83; Ir -1.36 0.56 7.83; Ir 2.72 3.28 -6.80; Ir -2.72 3.28 -6.80; Ir -1.36 -3.75 -7.01; Ir 1.36 -3.75 -7.01; Ir 5.43 3.76 4.64; Ir 2.71 0.72 -7.59; Ir -2.72 0.72 -7.59; Ir 0.00 -5.68 -5.78; Ir 0.00 -3.91 7.16; Ir -6.80 -4.57 1.24; Ir 1.36 5.69 5.88; Ir -1.36 5.69 5.88; Ir -5.44 -5.19 3.56; Ir 6.79 4.30 2.39; Ir -5.44 -1.38 6.31; Ir 0.00 -1.83 -8.26; Ir 2.71 -5.68 -5.78; Ir -2.72 -5.68 -5.78; Ir 4.08 3.09 6.90; Ir 2.73 -3.91 7.16; Ir -2.73 -3.91 7.16; Ir 4.08 0.56 7.83; Ir -4.08 0.56 7.83; Ir 2.72 -1.84 -8.26; Ir -2.72 -1.84 -8.26; Ir 1.36 -1.96 8.60; Ir -1.37 -1.96 8.60; Ir -4.08 -3.76 -7.01; Ir -6.80 -3.28 4.87; Ir 6.79 3.91 -4.53; Ir -6.80 -5.00 -3.49; Ir 4.07 5.69 5.89; Ir 5.44 3.28 -6.80; Ir 5.43 0.72 -7.59; Ir 0.00 2.49 9.20; Ir 0.00 5.02 8.16; Ir 1.36 2.50 -9.18; Ir -1.36 2.50 -9.18; Ir 4.08 -1.96 8.59; Ir -4.08 -1.96 8.59; Ir 1.36 5.19 -8.10; Ir -1.36 5.19 -8.10; Ir -5.44 -5.68 -5.77; Ir -5.44 -3.91 7.14; Ir 2.71 2.49 9.20; Ir -2.72 2.49 9.20; Ir 2.72 5.02 8.16; Ir -2.72 5.02 8.17; Ir -5.44 -1.84 -8.26; Ir 0.00 -0.10 10.13; Ir 6.79 3.09 6.90; Ir 0.00 0.23 -10.19; Ir 0.00 -4.30 -9.26; Ir 4.08 2.50 -9.18; Ir -4.08 2.50 -9.18; Ir 4.08 5.20 -8.09; Ir -6.80 -3.76 -7.01; Ir 1.36 -4.58 9.32; Ir -1.37 -4.58 9.32; Ir 2.72 -0.10 10.13; Ir -2.72 -0.10 10.13; Ir 2.72 0.23 -10.19; Ir -2.72 0.23 -10.19; Ir 2.72 -4.30 -9.26; Ir -2.72 -4.30 -9.26; Ir 6.80 5.69 5.89; Ir 1.36 -2.08 -10.46; Ir -1.36 -2.08 -10.46; Ir 5.43 2.49 9.20; Ir 5.43 5.01 8.17; Ir 0.00 -2.73 10.70; Ir -4.09 -4.59 9.33; Ir 0.00 4.57 -10.40; Ir 2.72 -2.73 10.70; Ir -2.72 -2.73 10.70; Ir 4.08 -2.08 -10.46; Ir -4.08 -2.08 -10.46; Ir 1.36 4.41 10.51; Ir -1.36 4.41 10.51; Ir -5.44 -0.10 10.12; Ir 5.43 0.23 -10.19; Ir -5.44 -4.30 -9.26; Ir 1.36 1.83 11.44; Ir -1.36 1.83 11.44; Ir 2.72 4.57 -10.40; Ir -2.72 4.57 -10.40; Ir 6.80 5.20 -8.09; Ir 4.08 4.41 10.51; Ir 4.08 1.83 11.44; Ir -4.08 1.83 11.44; Ir -5.44 -2.73 10.70; Ir -6.79 -4.59 9.33; Ir 1.36 -4.84 -11.42; Ir -1.36 -4.84 -11.42; Ir 5.43 4.57 -10.40; Ir -4.08 -4.84 -11.42; Ir 6.79 4.41 10.51; Ir -6.80 -4.84 -11.42"}, "run_times": ["relaxations with the learned potential PET-MAD, which propose the guest's sites, 3 runs (108 to 200 atoms): 92 to 980 s each on 16 vCPUs (AMD EPYC, Intel Xeon).", "r²SCAN relaxation, 4 runs (108 to 109 atoms): 135 to 284 s each on 8 vCPUs (AMD EPYC).", "r²SCAN single point, with a search for lower electronic states, in the DFT code (108 atoms): 302 s on 16 vCPUs (AMD EPYC).", "r²SCAN single point, with a search for lower electronic states, in the DFT code (108 atoms): 52 s on one H100.", "PBEsol stresses of the perfect crystal, for its lattice, in the DFT code (1 atoms): 5 s on 16 vCPUs (AMD EPYC).", "PBEsol single point, with a search for lower electronic states, in the DFT code, 2 runs (108 atoms): 139 to 240 s each on 8 vCPUs (AMD EPYC).", "RPBE stresses of the perfect crystal, for its lattice, in the DFT code (1 atoms): 5 s on 16 vCPUs (AMD EPYC).", "RPBE single point, with a search for lower electronic states, in the DFT code, 2 runs (108 atoms): 145 to 187 s each on 8 vCPUs (AMD EPYC).", "r²SCAN relaxation, 7 runs (200 to 201 atoms): 14 to 30 s each on one H200.", "r²SCAN relaxation, 13 runs (200 to 201 atoms): 424 to 894 s each on 16 vCPUs (AMD EPYC, Intel Xeon).", "r²SCAN single point, with a search for lower electronic states, in the DFT code, 13 runs (200 to 201 atoms): 70 to 129 s each on one H200.", "PBEsol single point, with a search for lower electronic states, in the DFT code, 5 runs (200 to 201 atoms): 32 to 41 s each on one H200.", "RPBE single point, with a search for lower electronic states, in the DFT code, 5 runs (200 to 201 atoms): 30 to 47 s each on one H200."]}